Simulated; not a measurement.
{"title": "Electromigration through the bulk of RuAl: activation energies and diffusion coefficients", "crystal": {"formula": "RuAl", "structure": "CsCl type", "space group": "Pm-3m (221)", "r²SCAN conventional cell's edges in Å, and its angles": [2.983, 2.983, 2.983, 90.0, 90.0, 90.0]}, "method": "Plane-wave PAW DFT in our DFT code, in a periodic cell of 108 sites, at the perfect crystal's lattice at 0 K, with no spin–orbit coupling or zero-point energy. The learned potential PET-MAD proposed the starting structures, and gives none of the values. Structures and vibrations are r²SCAN's, without spin, with 0.25 eV of Gaussian smearing and k-points about 0.25 Å⁻¹ apart. Energies are single points on an interpolated mesh that is three times as fine, extrapolated from 0.15 eV of smearing to none, each with a search for lower electronic and magnetic states at 0.35 Å⁻¹. PBEsol and RPBE take those structures, scaled to their own volumes of the crystal. The smooth cutoff's middle is 450 eV in r²SCAN and 360 eV in the others. Each energy is corrected to zero pressure, by r²SCAN's stress and bulk modulus. Saddles are from climbing-image elastic bands, and each carrier counts only the lowest routes that were found.", "lab_check": "This method missed its lab check. The main method differed from the measured values of 12 energies of vacancies' formation and migration by 12% on average; 5 elements' activation energies of self-diffusion by 3% on average; 5 elements' diffusion coefficients at high temperatures by a factor of 6.9 on average (all too low); 7 tracers' activation energies in compounds by 27% on average (5 too high); and 4 tracers' diffusion coefficients in compounds by a factor of 110 on average (all too low). Those are in Al, Co, Cu, Mo, MoSi2, Ni2Si, Ni3Al, NiAl, TiAl and W, and we found no firm value for Ru, Rh or Ir. Only the compounds' tracers were outside our limits. Compounds were taken as exactly stoichiometric, though a slight excess of one element can move their energies by more than these misses.", "our_tests": "In r²SCAN, in five or six crystals of high symmetry, cells of over twice the size moved 24 single defects' formation energies by 2% on average (0.13 eV at most), and 10 vacancies' barriers by 2% (0.08 eV). One of those cells' 9 searches for an interstitial missed its lowest form, by 0.2 eV. Denser k-points moved such energies by under 1% on average, and prefactors by up to threefold. A second search, on another potential, repeated 20 of 20 defects' barriers, and VASP's single points differed on 13 by under 1% on average (0.04 eV at most). A search can still miss a lower form or route. ", "about": "A current moves atoms by biasing their diffusion, and this gives that diffusion through the bulk, from the listed carriers alone. Their walks' count of parallel paths can be threefold off. A narrow line's surfaces and boundaries are usually faster. An activation energy is the slope of an Arrhenius plot at 300 °C, and includes the carrier's formation. An element's D is its drift speed under a unit force on its atoms, times kT. It counts only net transport. Cycles that swap like atoms add nothing to it, so a tracer can diffuse many times faster, with a lower activation energy. The faster element's drift first changes the composition, while a void needs whole formula units to leave, whose D is that with the composition kept. The divacancy has one vacancy of each element, and an antisite's vacancy is on the sites that the antisite has joined. Defects are dilute and in equilibrium, which a real film may be far from at 400 °C or less. All methods take their entropies from r²SCAN's classical harmonic vibrations, with any under 1.0 THz raised to that, and with an even thermal expansion to first order. Electrons' and spins' entropies are left out. A compound's formation energies are effective ones: the slope of the Arrhenius plot of a defect's number at 300 °C, at a fixed composition, which is about zero for the defect that holds an excess. An excess of either element is held in solution, though a real crystal may shed it as another phase. The temperatures stand for a working chip, an accelerated test and the hottest step in making its wiring, at zero pressure. The current's force isn't calculated here.", "carriers that rest as other defects, in r²SCAN": {"Al vacancy": "Ru vacancy and Ru on Al's site", "Ru antisite with a vacancy": "Ru vacancy and 2 × Ru on Al's site", "divacancy": "2 × Ru vacancy and Ru on Al's site", "Al interstitial": "Al on Ru's site and Ru interstitial"}, "by composition": {"stoichiometric": {"in any direction": {"each carrier's activation energy at its limiting saddle, eV": {"Al vacancy": {"r²SCAN": 5.21, "PBEsol": 5.31, "RPBE": 4.9}, "Ru vacancy": {"r²SCAN": 3.6, "PBEsol": 3.81, "RPBE": 3.37}, "Al antisite with a vacancy": {"r²SCAN": 4.66, "PBEsol": 5.01, "RPBE": 4.5}, "Ru antisite with a vacancy": {"r²SCAN": 5.89, "PBEsol": 5.74, "RPBE": 5.4}, "divacancy": {"r²SCAN": 6.14, "PBEsol": 6.14, "RPBE": 5.58}, "Al interstitial": {"r²SCAN": 5.73, "PBEsol": 5.83, "RPBE": 5.41}, "Ru interstitial": {"r²SCAN": 5.34, "PBEsol": 5.6, "RPBE": 5.09}}, "Al": {"set mainly, in r²SCAN at 300 °C, by the": "Al antisite with a vacancy", "activation energy, eV": {"r²SCAN": 4.68, "PBEsol": 5.02, "RPBE": 4.51, "spread": "0.51 eV, or 11% of their mean size"}, "r²SCAN prefactor, cm²/s": 0.5, "r²SCAN activation volume, in atoms' volumes": 1.35, "log10 of D, in cm²/s": {"100 °C": {"r²SCAN": -63.4, "PBEsol": -68.1, "RPBE": -61.2, "spread": 6.9}, "300 °C": {"r²SCAN": -41.4, "PBEsol": -44.4, "RPBE": -40.0, "spread": 4.4}, "400 °C": {"r²SCAN": -35.3, "PBEsol": -37.9, "RPBE": -34.1, "spread": 3.8}}}, "Ru": {"set mainly, in r²SCAN at 300 °C, by the": "Ru vacancy", "activation energy, eV": {"r²SCAN": 3.6, "PBEsol": 3.81, "RPBE": 3.37, "spread": "0.43 eV, or 12% of their mean size"}, "r²SCAN prefactor, cm²/s": 0.03, "r²SCAN activation volume, in atoms' volumes": 1.11, "log10 of D, in cm²/s": {"100 °C": {"r²SCAN": -50.1, "PBEsol": -52.9, "RPBE": -47.0, "spread": 5.9}, "300 °C": {"r²SCAN": -33.1, "PBEsol": -34.9, "RPBE": -31.1, "spread": 3.8}, "400 °C": {"r²SCAN": -28.4, "PBEsol": -30.0, "RPBE": -26.7, "spread": 3.3}}}, "whole formula units": {"set mainly, in r²SCAN at 300 °C, by the": "Al antisite with a vacancy", "activation energy, eV": {"r²SCAN": 4.68, "PBEsol": 5.02, "RPBE": 4.51, "spread": "0.51 eV, or 11% of their mean size"}, "r²SCAN prefactor, cm²/s": 1.0, "r²SCAN activation volume, in atoms' volumes": 1.35, "log10 of D, in cm²/s": {"100 °C": {"r²SCAN": -63.1, "PBEsol": -67.8, "RPBE": -60.9, "spread": 6.9}, "300 °C": {"r²SCAN": -41.1, "PBEsol": -44.1, "RPBE": -39.7, "spread": 4.4}, "400 °C": {"r²SCAN": -35.0, "PBEsol": -37.6, "RPBE": -33.8, "spread": 3.8}}}}}, "0.2 at.% more Al": {"in any direction": {"each carrier's activation energy at its limiting saddle, eV": {"Al vacancy": {"r²SCAN": 5.69, "PBEsol": 5.88, "RPBE": 5.43}, "Ru vacancy": {"r²SCAN": 3.12, "PBEsol": 3.23, "RPBE": 2.85}, "Al antisite with a vacancy": {"r²SCAN": 3.22, "PBEsol": 3.29, "RPBE": 2.92}, "Ru antisite with a vacancy": {"r²SCAN": 7.34, "PBEsol": 7.46, "RPBE": 6.98}, "divacancy": {"r²SCAN": 6.14, "PBEsol": 6.14, "RPBE": 5.58}, "Al interstitial": {"r²SCAN": 5.25, "PBEsol": 5.25, "RPBE": 4.88}, "Ru interstitial": {"r²SCAN": 5.82, "PBEsol": 6.17, "RPBE": 5.62}}, "Al": {"set mainly, in r²SCAN at 300 °C, by the": "Al antisite with a vacancy", "activation energy, eV": {"r²SCAN": 3.23, "PBEsol": 3.3, "RPBE": 2.93, "spread": "0.37 eV, or 12% of their mean size"}, "r²SCAN prefactor, cm²/s": 7e-06, "r²SCAN activation volume, in atoms' volumes": 1.05, "log10 of D, in cm²/s": {"100 °C": {"r²SCAN": -48.8, "PBEsol": -49.7, "RPBE": -44.7, "spread": 5.0}, "300 °C": {"r²SCAN": -33.6, "PBEsol": -34.2, "RPBE": -30.9, "spread": 3.3}, "400 °C": {"r²SCAN": -29.3, "PBEsol": -29.8, "RPBE": -27.1, "spread": 2.7}}}, "Ru": {"set mainly, in r²SCAN at 300 °C, by the": "Ru vacancy", "activation energy, eV": {"r²SCAN": 3.12, "PBEsol": 3.23, "RPBE": 2.85, "spread": "0.39 eV, or 13% of their mean size"}, "r²SCAN prefactor, cm²/s": 0.0009, "r²SCAN activation volume, in atoms' volumes": 1.01, "log10 of D, in cm²/s": {"100 °C": {"r²SCAN": -45.2, "PBEsol": -46.7, "RPBE": -41.5, "spread": 5.2}, "300 °C": {"r²SCAN": -30.5, "PBEsol": -31.5, "RPBE": -28.1, "spread": 3.4}, "400 °C": {"r²SCAN": -26.4, "PBEsol": -27.3, "RPBE": -24.4, "spread": 2.9}}}, "whole formula units": {"set mainly, in r²SCAN at 300 °C, by the": "Al antisite with a vacancy", "activation energy, eV": {"r²SCAN": 3.23, "PBEsol": 3.3, "RPBE": 2.93, "spread": "0.37 eV, or 12% of their mean size"}, "r²SCAN prefactor, cm²/s": 1e-05, "r²SCAN activation volume, in atoms' volumes": 1.05, "log10 of D, in cm²/s": {"100 °C": {"r²SCAN": -48.5, "PBEsol": -49.4, "RPBE": -44.4, "spread": 5.0}, "300 °C": {"r²SCAN": -33.3, "PBEsol": -33.9, "RPBE": -30.6, "spread": 3.3}, "400 °C": {"r²SCAN": -29.0, "PBEsol": -29.6, "RPBE": -26.8, "spread": 2.8}}}}}, "0.2 at.% more Ru": {"in any direction": {"each carrier's activation energy at its limiting saddle, eV": {"Al vacancy": {"r²SCAN": 4.73, "PBEsol": 4.74, "RPBE": 4.38}, "Ru vacancy": {"r²SCAN": 4.08, "PBEsol": 4.38, "RPBE": 3.9}, "Al antisite with a vacancy": {"r²SCAN": 6.1, "PBEsol": 6.73, "RPBE": 6.08}, "Ru antisite with a vacancy": {"r²SCAN": 4.45, "PBEsol": 4.02, "RPBE": 3.82}, "divacancy": {"r²SCAN": 6.14, "PBEsol": 6.14, "RPBE": 5.58}, "Al interstitial": {"r²SCAN": 6.21, "PBEsol": 6.4, "RPBE": 5.93}, "Ru interstitial": {"r²SCAN": 4.86, "PBEsol": 5.02, "RPBE": 4.56}}, "Al": {"set mainly, in r²SCAN at 300 °C, by the": "Al vacancy", "activation energy, eV": {"r²SCAN": 4.71, "PBEsol": 4.02, "RPBE": 3.84, "spread": "0.87 eV, or 21% of their mean size"}, "r²SCAN prefactor, cm²/s": 0.02, "r²SCAN activation volume, in atoms' volumes": 0.82, "log10 of D, in cm²/s": {"100 °C": {"r²SCAN": -64.9, "PBEsol": -59.3, "RPBE": -56.6, "spread": 8.3}, "300 °C": {"r²SCAN": -43.0, "PBEsol": -40.4, "RPBE": -38.6, "spread": 4.4}, "400 °C": {"r²SCAN": -36.8, "PBEsol": -35.1, "RPBE": -33.5, "spread": 3.3}}}, "Ru": {"set mainly, in r²SCAN at 300 °C, by the": "Ru vacancy", "activation energy, eV": {"r²SCAN": 4.08, "PBEsol": 4.38, "RPBE": 3.9, "spread": "0.48 eV, or 12% of their mean size"}, "r²SCAN prefactor, cm²/s": 1.0, "r²SCAN activation volume, in atoms' volumes": 1.21, "log10 of D, in cm²/s": {"100 °C": {"r²SCAN": -54.9, "PBEsol": -59.0, "RPBE": -52.6, "spread": 6.4}, "300 °C": {"r²SCAN": -35.7, "PBEsol": -38.4, "RPBE": -34.2, "spread": 4.2}, "400 °C": {"r²SCAN": -30.4, "PBEsol": -32.6, "RPBE": -29.1, "spread": 3.5}}}, "whole formula units": {"set mainly, in r²SCAN at 300 °C, by the": "Al vacancy", "activation energy, eV": {"r²SCAN": 4.71, "PBEsol": 4.03, "RPBE": 3.84, "spread": "0.87 eV, or 21% of their mean size"}, "r²SCAN prefactor, cm²/s": 0.05, "r²SCAN activation volume, in atoms' volumes": 0.82, "log10 of D, in cm²/s": {"100 °C": {"r²SCAN": -64.6, "PBEsol": -59.3, "RPBE": -56.3, "spread": 8.3}, "300 °C": {"r²SCAN": -42.7, "PBEsol": -40.1, "RPBE": -38.3, "spread": 4.4}, "400 °C": {"r²SCAN": -36.5, "PBEsol": -34.8, "RPBE": -33.2, "spread": 3.3}}}}}}, "for reference, copper, calculated alike": {"set mainly, in r²SCAN at 300 °C, by the": "Cu vacancy", "activation energy, eV": {"r²SCAN": 1.96, "PBEsol": 2.07, "RPBE": 1.68, "spread": "0.39 eV, or 20% of their mean size"}, "r²SCAN prefactor, cm²/s": 0.05, "r²SCAN activation volume, in atoms' volumes": 0.83, "log10 of D, in cm²/s": {"100 °C": {"r²SCAN": -27.8, "PBEsol": -29.3, "RPBE": -24.1, "spread": 5.2}, "300 °C": {"r²SCAN": -18.6, "PBEsol": -19.5, "RPBE": -16.1, "spread": 3.4}, "400 °C": {"r²SCAN": -16.0, "PBEsol": -16.8, "RPBE": -13.9, "spread": 2.9}}}, "doubts": ["Some of these results are doubtful; see the notes after them."], "notes_on_the_results": {"doubts": ["For the Al vacancy: The search found other magnetic states, lower by up to 0.22 eV in r²SCAN. Their energies are used, but their structures weren't relaxed again. r²SCAN tends to overstate metals' magnetism.", "For the Ru antisite with a vacancy: The search found other magnetic states, lower by up to 0.22 eV in r²SCAN. Their energies are used, but their structures weren't relaxed again. r²SCAN tends to overstate metals' magnetism.", "For the divacancy: The search found other magnetic states, lower by up to 0.17 eV in r²SCAN. Their energies are used, but their structures weren't relaxed again. r²SCAN tends to overstate metals' magnetism. One of its main hops, in some method, has a prefactor that is about a hundredfold or more from our hops' median. We haven't tested whether the harmonic approximation holds there, so what it carries may be far off.", "For the Al interstitial: In crystals of this type an interstitial's barrier can depend strongly on the cell's size and shape.", "For the Ru interstitial: In crystals of this type an interstitial's barrier can depend strongly on the cell's size and shape.", "Among the single defects, which set the chemical potentials: The search found other magnetic states, lower by up to 0.48 eV in r²SCAN, 0.15 eV in PBEsol and 0.24 eV in RPBE. Their energies are used, but their structures weren't relaxed again. r²SCAN tends to overstate metals' magnetism."]}}